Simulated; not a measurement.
{"series": "Ordered monolayers: R = octyl; hydroxylated α-Al₂O₃(0001), with 15.3 bridging OH per nm²; 3.41 molecules per nm²", "what_changes": "the head", "about": "These values are gathered from the members' own records, and the series may have further members that aren't given here. A pair of members is compared in the methods that have both. The methods disagree on it if two put it in opposite orders, each by more than any stated margin, and it's otherwise too close to tell if one is within that margin. Signs are counted likewise. A percentage is null where the mean size is within the margin. Agreement between methods doesn't show that they're right.", "quantities": [{"quantity": "the energy of the equation, per molecule, in eV", "methods_and_checks": ["Plane-wave PAW DFT in VASP 6.6.1, at 0 K with no vibrations. rev-vdW-DF2 relaxed the structures, and r²SCAN+rVV10, optB88-vdW and BEEF-vdW are single points on those. These calculations missed our marks against measured monolayers, as their changes of work function are off by 69 to 87%, mostly too negative, and their energies are unchecked. A second, harder search of 55 random layers found a packing over 0.1 eV lower for 3 of them, by up to 0.3 eV (16%). It moved their changes of work function, which depend strongly on the packing, by about 0.14 eV (12%) on average, and by up to 1.6 eV."], "members": [{"member": "O–H* + R–Si(OH)₃ → O–Si(OH)₂R* + H₂O", "rev-vdW-DF2": -1.01, "r²SCAN+rVV10": -1.05, "optB88-vdW": -1.37}, {"member": "O–H* + R–SiMe₂(NMe₂) → O–SiMe₂R* + HNMe₂", "note": "This layer is overcrowded: in rev-vdW-DF2 that of 2.56 per nm², at -0.77 eV a molecule, is lower even per area.", "rev-vdW-DF2": 0.08, "r²SCAN+rVV10": -0.02, "optB88-vdW": -0.22, "BEEF-vdW": 0.65}]}, {"quantity": "the change of work function, in eV", "methods_and_checks": ["Plane-wave PAW DFT in VASP 6.6.1, at 0 K with no vibrations. rev-vdW-DF2 relaxed the structures, and r²SCAN+rVV10, optB88-vdW and BEEF-vdW are single points on those. These calculations missed our marks against measured monolayers, as their changes of work function are off by 69 to 87%, mostly too negative, and their energies are unchecked. A second, harder search of 55 random layers found a packing over 0.1 eV lower for 3 of them, by up to 0.3 eV (16%). It moved their changes of work function, which depend strongly on the packing, by about 0.14 eV (12%) on average, and by up to 1.6 eV."], "members": [{"member": "O–H* + R–Si(OH)₃ → O–Si(OH)₂R* + H₂O", "rev-vdW-DF2": 1.74, "r²SCAN+rVV10": 1.81, "optB88-vdW": 1.75, "BEEF-vdW": 1.76}, {"member": "O–H* + R–SiMe₂(NMe₂) → O–SiMe₂R* + HNMe₂", "note": "This layer is overcrowded: in rev-vdW-DF2 that of 2.56 per nm², at -0.77 eV a molecule, is lower even per area.", "rev-vdW-DF2": 0.49, "r²SCAN+rVV10": 0.55, "optB88-vdW": 0.5, "BEEF-vdW": 0.53}], "agreement": {"margin": 0.3, "all methods": {"on_each_member's_sign": {"agree": 2, "disagree": 0}, "on_each_pair's_order": {"agree": 1, "disagree": 0}}, "r²SCAN+rVV10 against rev-vdW-DF2": {"on_each_member's_sign": {"agree": 2, "disagree": 0}, "on_each_pair's_order": {"agree": 1, "disagree": 0}, "mean_difference": 0.065, "mean_absolute_difference_as_percent_of_the_mean_size": 5.8, "mean_absolute_difference_in_changes_between_members_as_percent_of_their_mean_size": 0.8}, "optB88-vdW against rev-vdW-DF2": {"on_each_member's_sign": {"agree": 2, "disagree": 0}, "on_each_pair's_order": {"agree": 1, "disagree": 0}, "mean_difference": 0.01, "mean_absolute_difference_as_percent_of_the_mean_size": 0.9, "mean_absolute_difference_in_changes_between_members_as_percent_of_their_mean_size": 0.0}, "BEEF-vdW against rev-vdW-DF2": {"on_each_member's_sign": {"agree": 2, "disagree": 0}, "on_each_pair's_order": {"agree": 1, "disagree": 0}, "mean_difference": 0.03, "mean_absolute_difference_as_percent_of_the_mean_size": 2.7, "mean_absolute_difference_in_changes_between_members_as_percent_of_their_mean_size": 1.6}}}]}